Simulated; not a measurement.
{"material": "Fm-3m ScN(100) on P4₂/nmc HfO₂(001)", "family": "junctions of semiconductors and insulators", "design": {"substrate": "HfO2 P4_2/nmc", "film": "ScN", "fit": 1}, "method": "One abrupt interface between two stoichiometric slabs in vacuum, at 0 K, with the film strained to the substrate. Indices are on the axes of each space group's standard setting. Each crystal was relaxed beforehand in r²SCAN+rVV10 in VASP. The learned potential PET-MAD ranked its faces and endings, and with D3 chose the arrangement, and but for magnetic metals and some other magnets set the film's thinning and inner displacements and each slab's far face, which DFT holds as they are. r²SCAN+rVV10 in our DFT code (PAW, 480 eV, dipole correction) relaxed up to 6 Å on each side of the interface, and the same atoms of each slab alone, for up to three pairs of endings. The values are those of the pair with the highest work of separation less the cost of its two cuts, which is the potential's less what the bare slabs gain in DFT. Band edges are those of the unstrained bulk crystals in HSE06, plus any spin–orbit shift from r²SCAN in VASP, lined up by the atoms' potentials in each slab's middle, and followed to the interface along any field there.", "check_against_measurements": {"summary": "The valence offsets were compared with published measurements on 103 pairs, whatever face was measured, and the conduction offsets on 40, many of them derived from measured gaps. They were 0.91 and 0.93 eV off (root mean square). Half of the valence offsets were within 0.38 eV, but 19 missed by over 1 eV, and the worst by 3.9 eV. Sorted afterwards, those with a face that is said to be made neutral by a partly filled plane, or with a warning of a field, did no better than predicting no change, and those with a gap of over 6 eV were about 1.2 eV off. The work and the dipole are unchecked. About a fifth of the library was added after this comparison: most of its magnets, ordered alloys and semimetals, every crystal of over 24 atoms, and those with Pr, Nd or a noble gas.", "properties": {"valence offset": {"bar": "missed, with a mean error in a change of 0.92 eV, against a bar of 0.35 and 1.76 for predicting no change", "least_change_taken_as_resolved": "0.95 eV"}, "conduction offset": {"bar": "missed, with a mean error in a change of 0.70 eV, against a bar of 0.35 and 1.42 for predicting no change", "least_change_taken_as_resolved": "0.95 eV"}}}, "known_limit": "Our DFT code often warns that a k-mesh, which is shifted off Γ, lacks the crystal's symmetry. For 107 bulk crystals with that warning, the HSE06 gaps were within 0.1 eV of VASP's. Its effect on the slabs is untested.", "warnings": ["Nothing tests how far the two crystals would react in time, or whether this interface could be grown. Other faces, endings or oxygen contents can give very different values."], "caution": "Some of these results are doubtful; see the notes after them.", "substrate": {"formula": "HfO2", "space_group": "P4_2/nmc", "lattice_lengths_A": [3.564, 3.564, 5.152], "face": "(001)", "cells_in_the_ending": 1, "outer_planes_before_relaxing": "O, Hf at 1.0 Å, O at 2.1 Å, O at 2.6 Å", "on_the_relaxed_bare_face": "each element's outermost atom lies at a depth of 0.0 Å for O and 0.9 Å for Hf", "hse06_gap_eV": 6.3, "r2scan_rvv10_gap_without_spin_orbit_coupling_eV": 5.16, "spin_orbit_coupling_included": true, "bare_ionisation_energy_eV": 9.06, "bare_electron_affinity_eV": 2.75}, "film": {"formula": "ScN", "space_group": "Fm-3m", "lattice_lengths_A": [4.503, 4.503, 4.503], "face": "(100)", "cells_in_the_ending": 1, "outer_planes_before_relaxing": "ScN, ScN at 2.3 Å", "on_the_relaxed_bare_face": "each element's outermost atom lies at a depth of 0.0 Å for N and 0.0 Å for Sc", "note": "The lattice lengths are the unstrained crystal's, and the bare levels the strained film's.", "hse06_gap_eV": 0.92, "r2scan_rvv10_gap_without_spin_orbit_coupling_eV": 0.32, "spin_orbit_coupling_included": false, "bare_ionisation_energy_eV": 4.24, "bare_electron_affinity_eV": 3.31}, "fit": "5 cells of ScN(100) on 4 of HfO₂(001), with [031] along [100], in 50.8 Å² and 184 atoms; the film is strained by +0.1% and +0.1% in the plane and +0.2% along its normal", "values": {"valence_offset_eV": 3.0, "conduction_offset_eV": -2.38, "work_of_separation_J_per_m2": 1.87, "shortest_distance_across_A": 2.05, "interface_dipole_eV": -1.81, "alignment": "straddling (type I), with the lower conduction edge in ScN and the higher valence edge in ScN"}, "standard_errors": {}, "definitions": {"valence_offset_eV": "The film's valence edge less the substrate's.", "conduction_offset_eV": "The film's conduction edge less the substrate's.", "work_of_separation_J_per_m2": "The energy to part the interface into two relaxed slabs, with the film still strained.", "shortest_distance_across_A": "The shortest distance between an atom of the substrate and one of the film.", "interface_dipole_eV": "How far joining raises the film's levels against the substrate's, from where a common vacuum level puts them."}, "search": ["the learned potential PET-MAD, with D3's dispersion, relaxed 32 placings, and has a work of separation of 1.98 J/m² for this one", "HfO₂ ends, before relaxing and in one cell of its face, in O, Hf at 1.0 Å, O at 2.1 Å, O at 2.6 Å", "ScN ends, before relaxing and in one cell of its face, in ScN, ScN at 2.3 Å"], "other_endings": [], "bonding": "shortest distance across 2.05 Å (Sc–O, the film's atom first); contacts within 1.17 times their covalent radii and 0.7 Å of both atoms' shortest: Sc–O 9.8 per nm² at 2.05–2.18 Å, N–Hf 5.9 per nm² at 2.26–2.51 Å", "structure": {"cell_A": [[7.128, 0.0, 0.0], [0.0, 7.128, 0.0], [0.0, 0.0, 53.76]], "symbols": "O Hf O O Hf O O Hf O O Hf O O Hf O O Hf O O Hf O O Hf O O Hf O O Hf O O Hf O O Hf O O Hf O O Hf O O Hf O O Hf O O Hf O O Hf O O Hf O O Hf O O Hf O O Hf O O Hf O O Hf O O Hf O O Hf O O Hf O O Hf O Sc N Sc N Sc N Sc N Sc N Sc N Sc N Sc N Sc N Sc N Sc N Sc N Sc N Sc N Sc N Sc N Sc N Sc N Sc N Sc N Sc N Sc N Sc N Sc N Sc N Sc N Sc N Sc N Sc N Sc N Sc N Sc N Sc N Sc N Sc N Sc N Sc N Sc N Sc N Sc N Sc N Sc N Sc N Sc N Sc N Sc N Sc N Sc N Sc N Sc N", "substrate_atoms": 84, "positions_from_the_learned_potential_A": [[1.76, 0.01, 7.15], [1.76, 1.79, 8.09], [7.11, 1.79, 9.03], [1.76, 0.01, 9.76], [7.1, 0.0, 10.73], [7.12, 1.78, 11.73], [1.78, 0.0, 12.33], [1.78, 1.78, 13.34], [0.0, 1.78, 14.38], [1.78, 0.0, 14.88], [0.0, 0.0, 15.92], [0.0, 1.78, 16.96], [1.78, 0.0, 17.46], [1.78, 1.78, 18.49], [0.01, 1.7, 19.58], [1.9, 0.06, 20.0], [7.12, 0.08, 20.96], [0.15, 1.77, 22.16], [1.43, 6.9, 22.52], [0.79, 1.13, 24.04], [5.88, 1.65, 24.45], [1.76, 3.57, 7.15], [1.76, 5.35, 8.09], [7.11, 5.36, 9.03], [1.76, 3.57, 9.76], [7.1, 3.56, 10.73], [7.12, 5.35, 11.73], [1.78, 3.56, 12.33], [1.78, 5.35, 13.34], [0.0, 5.35, 14.38], [1.78, 3.56, 14.88], [0.0, 3.56, 15.92], [0.0, 5.35, 16.96], [1.78, 3.56, 17.46], [1.78, 5.35, 18.49], [7.11, 5.5, 19.65], [1.72, 3.6, 20.17], [7.08, 3.42, 21.11], [0.47, 4.51, 22.72], [1.87, 2.96, 24.31], [2.07, 5.32, 23.88], [0.23, 6.2, 24.56], [5.32, 0.01, 7.15], [5.32, 1.79, 8.09], [3.54, 1.79, 9.03], [5.33, 0.01, 9.76], [3.54, 0.0, 10.73], [3.56, 1.78, 11.73], [5.35, 0.0, 12.33], [5.35, 1.78, 13.34], [3.56, 1.78, 14.38], [5.35, 0.0, 14.88], [3.56, 0.0, 15.92], [3.56, 1.78, 16.96], [5.35, 0.0, 17.46], [5.35, 1.78, 18.49], [3.55, 2.04, 19.45], [5.18, 0.17, 20.02], [3.51, 7.02, 21.23], [3.44, 1.76, 22.13], [5.53, 6.57, 22.32], [3.99, 2.3, 24.1], [2.88, 0.35, 24.42], [5.32, 3.57, 7.15], [5.32, 5.35, 8.09], [3.54, 5.36, 9.03], [5.33, 3.57, 9.76], [3.54, 3.56, 10.73], [3.56, 5.35, 11.73], [5.35, 3.56, 12.33], [5.35, 5.35, 13.34], [3.56, 5.35, 14.38], [5.35, 3.56, 14.88], [3.56, 3.56, 15.92], [3.56, 5.35, 16.96], [5.35, 3.56, 17.46], [5.35, 5.35, 18.49], [3.59, 5.27, 19.57], [5.45, 3.59, 19.93], [3.68, 3.51, 20.95], [3.19, 5.18, 22.15], [5.23, 3.53, 22.45], [5.82, 5.15, 23.57], [4.1, 4.45, 24.49], [0.86, 0.99, 46.58], [1.58, 3.13, 46.61], [1.58, 3.13, 44.41], [0.86, 0.99, 44.43], [0.86, 0.99, 42.19], [1.57, 3.13, 42.19], [1.57, 3.13, 39.94], [0.86, 0.99, 39.94], [0.86, 0.99, 37.68], [1.57, 3.13, 37.68], [1.57, 3.13, 35.42], [0.86, 0.99, 35.42], [0.86, 0.99, 33.17], [1.57, 3.13, 33.17], [1.58, 3.13, 30.94], [0.87, 1.0, 30.95], [0.88, 1.0, 28.71], [1.59, 3.13, 28.7], [1.56, 3.15, 26.46], [0.86, 1.07, 26.44], [2.29, 5.27, 46.58], [3.0, 0.28, 46.61], [3.0, 0.28, 44.41], [2.29, 5.27, 44.43], [2.29, 5.27, 42.19], [3.0, 0.28, 42.19], [3.0, 0.28, 39.94], [2.29, 5.27, 39.94], [2.29, 5.27, 37.68], [3.0, 0.28, 37.68], [3.0, 0.28, 35.42], [2.29, 5.27, 35.42], [2.29, 5.27, 33.17], [3.0, 0.28, 33.17], [3.0, 0.28, 30.95], [2.29, 5.27, 30.95], [2.28, 5.26, 28.72], [2.99, 0.28, 28.73], [3.05, 0.24, 26.48], [2.24, 5.27, 26.43], [5.14, 6.69, 46.58], [5.85, 1.7, 46.61], [5.85, 1.7, 44.41], [5.14, 6.69, 44.43], [5.14, 6.69, 42.19], [5.85, 1.7, 42.19], [5.85, 1.7, 39.94], [5.14, 6.69, 39.94], [5.14, 6.69, 37.68], [5.85, 1.7, 37.68], [5.85, 1.7, 35.42], [5.14, 6.69, 35.42], [5.14, 6.69, 33.17], [5.85, 1.7, 33.17], [5.86, 1.7, 30.95], [5.14, 6.69, 30.97], [5.13, 6.7, 28.75], [5.86, 1.71, 28.74], [5.88, 1.69, 26.52], [5.13, 6.64, 26.62], [6.56, 3.84, 46.58], [0.15, 5.98, 46.61], [0.15, 5.98, 44.41], [6.56, 3.84, 44.43], [6.56, 3.84, 42.19], [0.15, 5.98, 42.19], [0.15, 5.98, 39.94], [6.56, 3.84, 39.94], [6.56, 3.84, 37.68], [0.15, 5.98, 37.68], [0.15, 5.98, 35.42], [6.56, 3.84, 35.42], [6.56, 3.84, 33.17], [0.15, 5.98, 33.17], [0.15, 5.98, 30.95], [6.57, 3.84, 30.96], [6.57, 3.83, 28.73], [0.17, 5.99, 28.76], [0.1, 5.96, 26.58], [6.56, 3.89, 26.56], [3.71, 2.41, 46.58], [4.43, 4.55, 46.61], [4.43, 4.56, 44.41], [3.71, 2.42, 44.43], [3.71, 2.42, 42.19], [4.43, 4.56, 42.19], [4.43, 4.56, 39.94], [3.71, 2.42, 39.94], [3.71, 2.42, 37.68], [4.43, 4.56, 37.68], [4.43, 4.56, 35.42], [3.71, 2.42, 35.42], [3.71, 2.42, 33.17], [4.43, 4.56, 33.17], [4.42, 4.55, 30.95], [3.71, 2.41, 30.95], [3.71, 2.41, 28.71], [4.4, 4.53, 28.75], [4.44, 4.57, 26.56], [3.78, 2.37, 26.41]], "relaxed_positions_A": [[1.76, 0.01, 7.15], [1.76, 1.79, 8.09], [7.11, 1.79, 9.03], [1.76, 0.01, 9.76], [7.1, 0.0, 10.73], [7.12, 1.78, 11.73], [1.78, 0.0, 12.33], [1.78, 1.78, 13.34], [0.0, 1.78, 14.38], [1.78, 0.0, 14.88], [0.0, 0.0, 15.92], [0.0, 1.78, 16.96], [1.78, 0.0, 17.46], [1.78, 1.78, 18.49], [0.01, 1.69, 19.56], [1.91, 0.06, 19.99], [7.12, 0.08, 20.97], [0.13, 1.77, 22.14], [1.44, 6.91, 22.5], [0.78, 1.13, 24.04], [5.88, 1.67, 24.43], [1.76, 3.57, 7.15], [1.76, 5.35, 8.09], [7.11, 5.36, 9.03], [1.76, 3.57, 9.76], [7.1, 3.56, 10.73], [7.12, 5.35, 11.73], [1.78, 3.56, 12.33], [1.78, 5.35, 13.34], [0.0, 5.35, 14.38], [1.78, 3.56, 14.88], [0.0, 3.56, 15.92], [0.0, 5.35, 16.96], [1.78, 3.56, 17.46], [1.78, 5.35, 18.49], [7.11, 5.51, 19.62], [1.71, 3.6, 20.15], [7.07, 3.42, 21.11], [0.48, 4.53, 22.7], [1.86, 2.97, 24.29], [2.07, 5.31, 23.89], [0.23, 6.2, 24.53], [5.32, 0.01, 7.15], [5.32, 1.79, 8.09], [3.54, 1.79, 9.03], [5.33, 0.01, 9.76], [3.54, 0.0, 10.73], [3.56, 1.78, 11.73], [5.35, 0.0, 12.33], [5.35, 1.78, 13.34], [3.56, 1.78, 14.38], [5.35, 0.0, 14.88], [3.56, 0.0, 15.92], [3.56, 1.78, 16.96], [5.35, 0.0, 17.46], [5.35, 1.78, 18.49], [3.55, 2.05, 19.43], [5.17, 0.17, 20.02], [3.5, 7.03, 21.26], [3.45, 1.78, 22.11], [5.53, 6.58, 22.32], [3.97, 2.28, 24.14], [2.89, 0.35, 24.4], [5.32, 3.57, 7.15], [5.32, 5.35, 8.09], [3.54, 5.36, 9.03], [5.33, 3.57, 9.76], [3.54, 3.56, 10.73], [3.56, 5.35, 11.73], [5.35, 3.56, 12.33], [5.35, 5.35, 13.34], [3.56, 5.35, 14.38], [5.35, 3.56, 14.88], [3.56, 3.56, 15.92], [3.56, 5.35, 16.96], [5.35, 3.56, 17.46], [5.35, 5.35, 18.49], [3.59, 5.26, 19.55], [5.46, 3.58, 19.9], [3.69, 3.52, 20.94], [3.18, 5.18, 22.13], [5.26, 3.57, 22.39], [5.83, 5.14, 23.57], [4.1, 4.44, 24.46], [0.86, 0.98, 46.62], [1.57, 3.12, 46.64], [1.57, 3.12, 44.44], [0.86, 0.99, 44.46], [0.86, 0.99, 42.23], [1.57, 3.13, 42.23], [1.57, 3.13, 39.97], [0.86, 0.99, 39.97], [0.86, 0.99, 37.71], [1.57, 3.13, 37.71], [1.57, 3.13, 35.46], [0.86, 0.99, 35.46], [0.86, 0.99, 33.2], [1.57, 3.13, 33.2], [1.57, 3.12, 30.97], [0.86, 1.0, 30.96], [0.87, 0.99, 28.72], [1.59, 3.13, 28.7], [1.55, 3.15, 26.45], [0.85, 1.06, 26.41], [2.28, 5.26, 46.62], [3.0, 0.27, 46.64], [3.0, 0.27, 44.44], [2.28, 5.26, 44.46], [2.28, 5.26, 42.23], [3.0, 0.27, 42.23], [3.0, 0.27, 39.97], [2.28, 5.26, 39.97], [2.28, 5.26, 37.71], [3.0, 0.27, 37.71], [3.0, 0.27, 35.46], [2.28, 5.26, 35.46], [2.28, 5.26, 33.2], [3.0, 0.27, 33.2], [2.99, 0.28, 30.97], [2.28, 5.26, 30.96], [2.28, 5.26, 28.73], [2.98, 0.28, 28.72], [3.03, 0.23, 26.47], [2.24, 5.26, 26.39], [5.13, 6.69, 46.62], [5.85, 1.7, 46.64], [5.85, 1.7, 44.44], [5.13, 6.69, 44.46], [5.13, 6.69, 42.23], [5.85, 1.7, 42.23], [5.85, 1.7, 39.97], [5.13, 6.69, 39.97], [5.13, 6.69, 37.71], [5.85, 1.7, 37.71], [5.85, 1.7, 35.46], [5.13, 6.69, 35.46], [5.13, 6.69, 33.2], [5.85, 1.7, 33.2], [5.85, 1.7, 30.97], [5.13, 6.69, 30.98], [5.13, 6.69, 28.75], [5.85, 1.7, 28.74], [5.88, 1.69, 26.51], [5.12, 6.64, 26.61], [6.56, 3.84, 46.62], [0.15, 5.98, 46.64], [0.15, 5.98, 44.44], [6.56, 3.84, 44.46], [6.56, 3.84, 42.23], [0.14, 5.98, 42.23], [0.14, 5.98, 39.97], [6.56, 3.84, 39.97], [6.56, 3.84, 37.71], [0.14, 5.98, 37.71], [0.14, 5.98, 35.46], [6.56, 3.84, 35.46], [6.56, 3.84, 33.2], [0.14, 5.98, 33.2], [0.14, 5.98, 30.97], [6.56, 3.84, 30.97], [6.56, 3.83, 28.73], [0.16, 5.99, 28.76], [0.1, 5.96, 26.57], [6.55, 3.89, 26.54], [3.71, 2.41, 46.62], [4.42, 4.55, 46.64], [4.42, 4.55, 44.44], [3.71, 2.41, 44.46], [3.71, 2.41, 42.23], [4.42, 4.55, 42.23], [4.42, 4.55, 39.97], [3.71, 2.41, 39.97], [3.71, 2.41, 37.71], [4.42, 4.55, 37.71], [4.42, 4.55, 35.46], [3.71, 2.41, 35.46], [3.71, 2.41, 33.2], [4.42, 4.55, 33.2], [4.42, 4.55, 30.97], [3.71, 2.41, 30.96], [3.71, 2.41, 28.72], [4.4, 4.53, 28.74], [4.44, 4.57, 26.54], [3.77, 2.36, 26.38]], "largest_force_eV_per_A": 0.049}, "notes_on_the_results": {"warnings": ["The joined cell has rearranged, moving an atom of O in HfO₂ by 1.8 Å, and another search could end elsewhere."]}, "run_times": ["structure search with the learned potential PET-MAD and D3 (184 atoms): 727 s on 16 vCPUs (AMD EPYC).", "r²SCAN+rVV10 potentials and edges of a bulk crystal in our DFT code, 2 runs (2 to 6 atoms): 3 to 4 s each on 16 vCPUs (AMD EPYC).", "HSE06 band edges of a bulk crystal in our DFT code, 2 runs (2 to 6 atoms): 4 to 7 s each on 16 vCPUs (AMD EPYC).", "r²SCAN+rVV10 relaxation of a slab in our DFT code, 3 runs (84 to 184 atoms): 59 to 320 s each on 16 vCPUs (AMD EPYC).", "r²SCAN+rVV10 single point of a slab in our DFT code, 3 runs (84 to 184 atoms): 63 to 476 s each on 16 vCPUs (AMD EPYC)."]}